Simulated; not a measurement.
{"material": "amorphous As₄₇Ga₈Si₅Se₃₂Te₈", "family": "chalcogenide glasses", "design": {"Ge": 0, "As": 47, "Sb": 0, "Si": 5, "Ga": 8, "chalcogens": {"Se": 80, "Te": 20}}, "nominal_atomic_percent": {"As": 47, "Ga": 8, "Si": 5, "Se": 32.0, "Te": 8.0}, "method": "One small cell of this glass, which a learned potential quenched from the melt. r²SCAN-D3 in the DFT code relaxed the atoms without spin, in a cell whose volume the potential had set, and HSE06 was run on the result. A gap lies between a cell's highest filled and lowest empty levels at Γ. The gap without tail states leaves about four orbitals per hundred atoms out of each band. The formation energy is from the elements' crystals, with no correction. The quench is many orders of magnitude faster than any real melt's, and the glass has no hydrogen or pores, so a deposited film may be denser or lighter. This composition may crystallise or unmix when it is really melted. In tests r²SCAN-D3 lowered the potential's resting cells by 20 to 75 meV/atom, so the potential's structures are approximate.", "check_against_measurements": "None of these values has been checked against measurements.", "atoms_in_the_cell": {"As": 38, "Ga": 6, "Se": 26, "Si": 4, "Te": 7}, "shows_crystalline_order": false, "formation_energy_ev_per_atom": -0.091, "r2scan_gap_ev": 0.967, "r2scan_gap_without_tail_states_ev": 1.47, "hse06_gap_ev": 1.387, "hse06_gap_without_tail_states_ev": 1.902, "relaxation": {"converged": true, "steps": 16, "energy_change_ev": -2.015, "largest_force_left_ev_per_angstrom": 0.044}, "structure_from_the_learned_potential": {"cubic_cell_side_angstrom": 13.307, "positions_angstrom": {"As": [[9.182, 2.91, 1.337], [9.369, 9.13, 1.717], [0.234, 11.852, 10.341], [7.056, 8.347, 6.142], [12.519, 8.816, 2.357], [9.96, 12.17, 3.428], [9.33, 1.492, 5.792], [7.019, 4.113, 0.794], [9.901, 11.517, 1.049], [11.273, 6.473, 7.737], [10.54, 7.671, 11.166], [3.68, 3.892, 2.058], [8.941, 1.541, 12.58], [3.497, 2.476, 13.243], [6.385, 6.024, 3.447], [0.415, 6.701, 8.054], [1.108, 12.913, 0.393], [5.332, 9.43, 4.779], [10.452, 8.503, 8.823], [12.803, 6.662, 11.484], [8.226, 0.676, 3.665], [10.516, 2.465, 8.794], [0.363, 9.806, 6.791], [2.402, 2.824, 8.6], [12.664, 9.802, 9.072], [0.235, 6.506, 2.316], [0.038, 0.086, 8.416], [13.232, 4.954, 9.737], [7.233, 2.403, 6.821], [7.521, 6.447, 9.117], [11.065, 0.302, 12.309], [8.68, 10.125, 3.876], [0.419, 12.239, 6.283], [5.831, 6.216, 5.842], [0.839, 8.127, 10.039], [5.954, 3.596, 2.981], [6.503, 10.586, 2.701], [3.702, 7.592, 5.262]], "Ga": [[3.822, 5.743, 8.705], [4.052, 11.808, 12.177], [5.154, 11.671, 5.811], [5.838, 9.135, 8.178], [11.642, 7.228, 5.374], [3.772, 12.855, 8.498]], "Se": [[11.566, 9.629, 5.654], [5.747, 5.07, 9.928], [9.678, 12.649, 6.855], [3.621, 8.102, 8.166], [0.72, 3.199, 0.352], [7.067, 8.89, 1.047], [12.049, 3.249, 3.664], [3.309, 4.247, 6.914], [5.942, 2.503, 12.69], [0.072, 0.188, 2.482], [2.897, 12.763, 6.234], [2.427, 2.75, 3.736], [12.874, 9.502, 0.065], [2.275, 4.57, 10.44], [3.491, 0.135, 0.809], [5.955, 11.658, 8.111], [10.592, 4.745, 0.562], [1.194, 10.015, 3.125], [8.033, 4.567, 6.379], [10.006, 6.381, 3.815], [10.245, 12.262, 10.447], [4.349, 1.679, 9.398], [0.541, 6.472, 4.67], [5.984, 13.288, 4.199], [2.644, 11.4, 10.117], [6.971, 8.532, 10.191]], "Si": [[11.529, 5.226, 2.592], [1.415, 10.574, 0.925], [10.955, 0.133, 8.59], [0.536, 2.444, 2.439]], "Te": [[6.53, 11.995, 11.437], [7.988, 2.106, 9.355], [7.587, 12.854, 0.559], [3.564, 9.592, 0.111], [4.046, 6.9, 2.689], [9.219, 5.456, 10.889], [11.944, 2.452, 11.022]]}}, "structure_relaxed_by_dft": {"cubic_cell_side_angstrom": 13.307, "positions_angstrom": {"As": [[9.07, 3.136, 1.276], [9.34, 9.427, 1.672], [0.122, 11.777, 10.448], [7.068, 8.34, 6.078], [12.502, 8.85, 2.556], [9.788, 12.449, 3.459], [9.097, 1.733, 5.879], [6.889, 4.226, 0.602], [9.597, 11.892, 0.988], [11.51, 6.473, 7.937], [10.66, 7.63, 11.214], [3.487, 3.831, 1.581], [9.202, 1.771, 12.454], [3.523, 2.227, 12.971], [6.093, 5.9, 3.343], [0.679, 6.617, 8.207], [1.212, 12.79, 0.475], [5.43, 9.593, 4.739], [10.688, 8.56, 8.915], [12.899, 6.563, 11.604], [8.07, 0.907, 3.77], [10.491, 2.304, 8.768], [0.487, 9.826, 6.781], [2.415, 2.807, 8.861], [12.917, 9.65, 9.174], [0.175, 6.509, 2.407], [0.071, 0.099, 8.657], [0.098, 4.837, 9.822], [6.984, 2.233, 6.974], [7.577, 6.544, 9.001], [11.126, 0.241, 12.634], [8.546, 10.366, 3.838], [0.372, 12.281, 6.476], [5.468, 6.476, 5.731], [1.061, 7.998, 10.216], [5.708, 3.5, 2.671], [6.338, 10.591, 2.61], [3.575, 7.952, 4.999]], "Ga": [[4.348, 5.929, 7.995], [4.177, 11.673, 12.175], [5.126, 11.807, 5.762], [5.924, 9.193, 8.158], [11.819, 7.046, 5.589], [3.82, 12.839, 8.59]], "Se": [[11.815, 9.501, 5.508], [5.741, 5.21, 9.744], [10.082, 12.135, 7.053], [3.692, 8.271, 8.131], [0.489, 3.009, 0.231], [7.075, 8.798, 1.172], [11.915, 3.125, 3.598], [2.931, 4.261, 7.04], [5.868, 2.645, 12.385], [0.175, 13.302, 2.551], [2.832, 12.902, 6.359], [2.392, 2.7, 3.374], [12.843, 9.549, 0.16], [2.324, 4.355, 10.711], [3.647, 13.263, 0.758], [5.993, 11.713, 8.023], [10.372, 5.07, 0.691], [1.317, 9.854, 3.195], [8.114, 3.988, 5.807], [10.059, 6.369, 4.072], [10.509, 12.125, 10.716], [4.456, 1.644, 9.468], [0.642, 6.298, 4.747], [5.79, 0.204, 4.213], [2.731, 11.382, 10.18], [7.17, 8.65, 10.121]], "Si": [[11.476, 5.225, 2.704], [1.491, 10.431, 0.986], [10.964, 13.296, 8.672], [0.371, 2.329, 2.303]], "Te": [[6.637, 12.054, 11.393], [7.989, 2.155, 9.436], [7.308, 13.114, 0.548], [3.625, 9.475, 0.103], [3.738, 6.788, 2.656], [9.258, 5.456, 10.7], [11.578, 2.576, 11.177]]}}, "run_times": ["a learned potential's quench at 0.5 K/ps in LAMMPS, 4 melts to a run, 4 runs (400 atoms): 4,760 to 4,809 s each on 4 vCPUs (Intel Xeon).", "a learned potential's quench of 6 small cells in LAMMPS (81 atoms): 237 s on 4 vCPUs (AMD EPYC).", "r²SCAN-D3 relaxation, 6 runs (79 to 81 atoms): 88 to 478 s each on 16 vCPUs (AMD EPYC, Intel Xeon).", "r²SCAN-D3 single point, 6 runs (79 to 81 atoms): 9 to 26 s each on 16 vCPUs (AMD EPYC, Intel Xeon).", "HSE06 single point, 6 runs (79 to 81 atoms): 22 to 56 s each on 16 vCPUs (AMD EPYC, Intel Xeon)."]}